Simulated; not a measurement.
{"film": "amorphous In–Ga–Zn oxide (In:Ga:Zn = 2:1:2)", "defect": "an oxygen vacancy", "series": "Oxygen vacancies in amorphous In–Ga–Zn oxide (In:Ga:Zn = 2:1:2), from site to site", "method": "Plane-wave PAW DFT in our DFT code, at the one k-point (¼, ¼, ¼) and at the film's own fixed lattice. r²SCAN found the structures, with the middle of a smooth cutoff at 330 eV in the searches and then at 540 eV. HSE06, DD-PBE0 and HISS are single points at those structures, at 510 eV. DD-PBE0 has 1/ε∞ = 0.265 of exact exchange, by the film's calculated ε∞, and HISS is a double range-separated hybrid. An even number of electrons was relaxed without spin, and then tested for a lower magnetic state in r²SCAN, but in the hybrids only at saddles with a narrow gap. \"HSE06, relaxed\" is no single point, but has each structure converged again in HSE06. At each charge DFT relaxed starting structures about the site, and for a full shell that stayed there a learned potential proposed more. The lowest form at the site was taken, which needn't be the lowest in the cell. Where hops were searched, it then settled, step by step, into any lower minimum that it reaches with its electrons kept, either over less than 0.2 eV or, if that minimum is no hop away, by a way no higher than its lowest hop. Values are for the settled form unless they say otherwise. A vacancy lies at that O site of the perfect film which is left over when all O are matched to those by the least movement, so it can move while trapped electrons stay on some of the same metals. An ionised one often settles at another site, and its main level then includes that move. Annealing, which wasn't done, would let an ionised one find lower sites and the glass close up further about it, and so raise its levels. A hop moves an O or H by over 1.5 Å to another site, or changes what an H is bonded to. It keeps any trapped electrons at every minimum and saddle on its way, and in r²SCAN has a barrier back of at least 0.15 eV. Its barrier is r²SCAN's highest saddle over the start, with no zero-point energy or correction for images. Where it has several, those within 0.1 eV of that one were tested too, and some lower ones, as where its prefactor is large. Its rate adds the waiting time over any of them that lengthens the wait by a quarter or more in some method. An untested one may still be the slowest. A rate is along that one way, and counts no time in any minimum but the start. A hop's end may fall further. A single hop may be undone, so these aren't the activation energies of diffusion. Climbing-image nudged elastic bands (NEBs) ran towards the likeliest neighbouring minima. A saddle was sought at each hump, and any that converged was relaxed down both sides, until saddles, or NEBs with no hump, joined the two ends, or a few rounds had run. The lowest hops found are given, with each sort of end in turn. Rates are from harmonic transition-state theory with quantum modes and no thermal expansion, times Skodje and Truhlar's tunnelling factor for a parabolic barrier. A prefactor is one saddle's rate divided by exp(−barrier/kT), so it includes the zero-point energy, which the barrier leaves out. Every method's rate has r²SCAN's prefactor, in which any other mode within 15 cm⁻¹ of zero counts as 15. The modes are the whole cell's, at the lower cutoff. Structures and charges are r²SCAN's. In, Ga and Zn count as bonded to O within 2.65, 2.35 and 2.5 Å, and to H within 2.45, 2.2 and 2.25. A bond to O is broken or made if it passes that by 0.15 Å on both sides. Coordinates are in Å from the O, the vacant site, the H or the middle of two H.", "film's_making": "The film is modelled by 7 cubic, periodic and stoichiometric cells of 161 atoms, with no surface and no hydrogen of their own. A learned potential cooled each from a melt, at 10 K/ps from 1,900 to 700 K, at no pressure. 1 more of this film's cells was dropped for beginning to crystallise. r²SCAN relaxed the cells to zero pressure, though a cube keeps a shear stress of about 1 GPa, and aged them: it put a vacancy (neutral, and +2) or a proton at each O, or a hydride beside each metal atom, relaxed, undid that and relaxed again, and kept any form that was over 0.04 eV lower with no O–O or metal–metal bond. A wider search can still find lower ones. A sputtered or ALD film isn't made so, and its structure may differ.", "known_errors": "At 34 sites r²SCAN's search was repeated with twice the effort and another seed. Of their 50 lowest barriers, 37 stayed within 0.05 eV. The rest moved by a median of 24%, and three several-fold, mostly as the defect began in another form. At the full cutoff and with opposite finite differences, 12 hops' r²SCAN prefactors moved by 0.08 of a decade (root mean square; 20%), but the harmonic approximation itself wasn't tested. Converged again in cells eight times as large, in r²SCAN at the lower cutoff, 61 barriers moved by 0.10 eV (root mean square; 12% of their mean), and most where the defect rearranges the film widely. Nine more had saddles whose filled level lay over r²SCAN's conduction edge or within 0.3 eV of it, and at least four of those ionised. Even with their electrons kept at the defect, the nine fell by 25% on average (17% in HSE06 at those structures), and two by over 75%. At the same structures, 31 r²SCAN barriers differed in VASP by 0.05 eV (root mean square; 6%). Against the RPA at the same structures, 36 barriers of defects with H were on average 12% lower in r²SCAN, and 7 to 8% in HSE06 and DD-PBE0, while HISS's scattered by 12%. For 24 of bare vacancies, the root mean square difference was 5% in HSE06 and DD-PBE0, 10% in r²SCAN and 14% in HISS. ", "lab_check": "We found no measured barrier or rate that is known to be this defect's, so these values are unchecked. Models of films' anneals and transistors' drift that were built on like calculations have missed their tests against measurements.", "cell": {"atoms": "In28 Ga14 Zn28 O91", "side_Å": 12.71, "film's_density_g/cm³": 6.03}, "site": "cell 2, site 106 (Ga2Zn), an O that was chosen at random, apart from its cell's others", "charges": [{"charge": "+2", "start": {"vacant_O_site_in_the_perfect_film": {"its_metals_(and_how_many_O_each_has)": "Ga at 1.82 Å (4 O), Ga at 1.85 Å (4 O), Zn at 1.98 Å (4 O)", "Bader_charge_e": -1.33, "electron's_potential_energy_over_the_mean_at_O_eV": -0.21}}, "search": "11 relaxations at neighbouring places, 20 NEBs and 23 saddles", "hops": [{"hop": "the vacancy moves", "saddles_on_the_way": 1, "film's_change": {"furthest_move": "O by 1.61 Å", "move_over_0.5_Å": "4 O and 1 Ga", "bonds_broken": "2 In–O and 2 Ga–O", "bonds_made": "2 In–O, 1 Ga–O and 1 Zn–O"}, "saddle": {"its_unstable_mode_moves_most": "O", "moving_O's_metals": "Ga at 1.83 Å (4 O), Zn at 1.94 Å (4 O), In at 2.22 Å (5 O)", "atoms_within_3.5_Å_of_the_moving_O_xyz": "O 0.00 0.00 0.00; Ga 0.83 0.64 1.50; Zn -0.97 -1.68 -0.11; In -1.28 1.23 -1.33; O -1.61 -0.77 -1.95; O 0.67 2.03 -1.98; O -0.80 -2.06 1.90; O 1.66 2.18 1.07; Ga 2.06 -1.69 -1.25; O -0.46 1.06 2.87; O 1.82 -0.54 2.50; Zn 1.28 -2.44 2.03; Zn 1.69 2.98 -0.69", "imaginary_wavenumber_cm⁻¹": 79}, "end": {"metals_about_the_emptied_site": "In2Zn2"}, "end_over_the_start_eV": {"r²SCAN": -0.22, "HSE06": -0.19, "DD-PBE0": -0.18, "HISS": -0.1, "HSE06, relaxed": -0.19}, "barrier_eV": {"r²SCAN": 0.49, "HSE06": 0.56, "DD-PBE0": 0.57, "HISS": 0.64, "HSE06, relaxed": 0.55}, "barrier's_range_across_methods": {"eV": 0.16, "percent_of_their_mean": 28}, "zero-point_change_eV": -0.04, "rates": {"100 °C": {"prefactor_THz": 44.0, "log10_of_the_rate_per_second": {"r²SCAN": 7.1, "HSE06": 6.1, "DD-PBE0": 6.0, "HISS": 4.9, "HSE06, relaxed": 6.2}, "range_in_decades": 2.1}, "250 °C": {"prefactor_THz": 40.0, "log10_of_the_rate_per_second": {"r²SCAN": 8.9, "HSE06": 8.2, "DD-PBE0": 8.1, "HISS": 7.4, "HSE06, relaxed": 8.3}, "range_in_decades": 1.5}, "400 °C": {"prefactor_THz": 38.0, "log10_of_the_rate_per_second": {"r²SCAN": 9.9, "HSE06": 9.4, "DD-PBE0": 9.3, "HISS": 8.8, "HSE06, relaxed": 9.4}, "range_in_decades": 1.2}}}, {"hop": "the vacancy moves", "saddles_on_the_way": 3, "at_the_highest": "a rearrangement on the way", "film's_change": {"furthest_move": "O by 1.65 Å", "move_over_0.5_Å": "4 O, 1 Ga and 2 Zn", "bonds_broken": "2 In–O and 1 Ga–O", "bonds_made": "3 In–O, 1 Ga–O and 3 Zn–O"}, "saddle": {"its_unstable_mode_moves_most": "Ga", "moving_O's_metals": "Ga at 1.82 Å (4 O), Zn at 1.92 Å (4 O), In at 2.19 Å (5 O)", "atoms_within_3.5_Å_of_the_moving_O_xyz": "O 0.00 0.00 0.00; Ga 0.79 0.62 1.52; Zn -0.90 -1.69 -0.14; In -1.21 1.24 -1.34; O -1.56 -0.75 -1.98; O 0.96 2.41 1.09; O -0.73 -2.05 1.90; O 0.73 2.06 -1.97; Ga 2.22 -1.73 -1.33; O 1.95 -0.48 2.38; O -0.44 1.05 2.92; Zn 1.34 -2.40 2.02", "imaginary_wavenumber_cm⁻¹": 55}, "end": {"metals_about_the_emptied_site": "InGaZn"}, "end_over_the_start_eV": {"r²SCAN": 0.22, "HSE06": 0.26, "DD-PBE0": 0.28, "HISS": 0.47, "HSE06, relaxed": 0.25}, "barrier_eV": {"r²SCAN": 0.54, "HSE06": 0.59, "DD-PBE0": 0.61, "HISS": 0.79, "HSE06, relaxed": 0.59}, "barrier's_range_across_methods": {"eV": 0.26, "percent_of_their_mean": 41}, "zero-point_change_eV": -0.09, "rates": {"100 °C": {"prefactor_THz": 180.0, "log10_of_the_rate_per_second": {"r²SCAN": 7.0, "HSE06": 6.3, "DD-PBE0": 6.0, "HISS": 3.5, "HSE06, relaxed": 6.3}, "range_in_decades": 3.5}, "250 °C": {"prefactor_THz": 120.0, "log10_of_the_rate_per_second": {"r²SCAN": 8.9, "HSE06": 8.4, "DD-PBE0": 8.2, "HISS": 6.4, "HSE06, relaxed": 8.4}, "range_in_decades": 2.5}, "400 °C": {"prefactor_THz": 110.0, "log10_of_the_rate_per_second": {"r²SCAN": 10.0, "HSE06": 9.6, "DD-PBE0": 9.5, "HISS": 8.1, "HSE06, relaxed": 9.6}, "range_in_decades": 1.9}}}, {"hop": "the vacancy moves", "saddles_on_the_way": 3, "film's_change": {"furthest_move": "O by 1.93 Å", "move_over_0.5_Å": "5 O and 4 Zn", "bonds_broken": "3 In–O, 1 Ga–O and 3 Zn–O", "bonds_made": "3 In–O, 1 Ga–O and 4 Zn–O"}, "saddle": {"its_unstable_mode_moves_most": "O", "moving_O's_metals": "In at 1.94 Å (4 O), In at 2.05 Å (6 O)", "atoms_within_3.5_Å_of_the_moving_O_xyz": "O 0.00 0.00 0.00; In 0.19 1.52 -1.20; In 1.25 -1.58 0.41; Zn -1.77 1.31 1.30; O -2.30 -0.53 1.58; O -1.72 2.25 -0.53; O 0.16 -2.80 -0.98; O 2.63 -0.44 1.61; O -0.35 -2.56 1.88; O 1.79 2.56 0.92; O 2.92 -1.31 -1.08", "imaginary_wavenumber_cm⁻¹": 67}, "end": {"metals_about_the_emptied_site": "In2Zn"}, "end_over_the_start_eV": {"r²SCAN": -0.35, "HSE06": -0.38, "DD-PBE0": -0.39, "HISS": -0.39, "HSE06, relaxed": -0.42}, "barrier_eV": {"r²SCAN": 0.62, "HSE06": 0.57, "DD-PBE0": 0.58, "HISS": 0.65, "HSE06, relaxed": 0.55}, "barrier's_range_across_methods": {"eV": 0.1, "percent_of_their_mean": 16}, "zero-point_change_eV": -0.04, "other_saddles_that_slow_it": [{"over_r²SCAN's_highest_eV": {"r²SCAN": -0.01, "HSE06": 0.06, "DD-PBE0": 0.07, "HISS": 0.14}, "imaginary_wavenumber_cm⁻¹": 91, "zero-point_change_eV": -0.07, "prefactor_THz": {"100 °C": 42.0, "250 °C": 32.0, "400 °C": 28.0}}, {"over_r²SCAN's_highest_eV": {"r²SCAN": -0.12, "HSE06": -0.04, "DD-PBE0": -0.02, "HISS": 0.07}, "imaginary_wavenumber_cm⁻¹": 90, "zero-point_change_eV": -0.08, "prefactor_THz": {"100 °C": 34.0, "250 °C": 24.0, "400 °C": 21.0}}], "rates": {"100 °C": {"prefactor_THz": 31.0, "log10_of_the_rate_per_second": {"r²SCAN": 4.9, "HSE06": 5.0, "DD-PBE0": 4.8, "HISS": 2.9, "HSE06, relaxed": 5.3}, "range_in_decades": 2.4}, "250 °C": {"prefactor_THz": 27.0, "log10_of_the_rate_per_second": {"r²SCAN": 7.2, "HSE06": 7.3, "DD-PBE0": 7.1, "HISS": 5.8, "HSE06, relaxed": 7.4}, "range_in_decades": 1.7}, "400 °C": {"prefactor_THz": 25.0, "log10_of_the_rate_per_second": {"r²SCAN": 8.5, "HSE06": 8.5, "DD-PBE0": 8.4, "HISS": 7.3, "HSE06, relaxed": 8.7}, "range_in_decades": 1.3}}, "notes": ["Its rates count the other saddles given too, while the barrier and the prefactor beside them are those of r²SCAN's highest alone. A height over it is from single points at both saddles, as the search left them, with spin tested only at a narrow gap. Relaxed HSE06 takes HSE06's."]}]}, {"charge": "0", "start": {"vacant_O_site_in_the_perfect_film": {"its_metals_(and_how_many_O_each_has)": "Ga at 1.82 Å (4 O), Ga at 1.85 Å (4 O), Zn at 1.98 Å (4 O)", "Bader_charge_e": -1.33, "electron's_potential_energy_over_the_mean_at_O_eV": -0.21}, "trapped_electrons": {"of_the_highest_filled_level": "Ga with 3 O has 16% (and gains 0.70 e), Ga with 3 O has 13% (and gains 0.51 e)", "closest_of_those_metals": "Ga–Ga at 2.57 Å, against 3.38 in the perfect film"}}, "search": "12 relaxations at neighbouring places, 17 NEBs and 18 saddles", "ionising": "It can give electrons to the conduction band. In r²SCAN the lowest such way found has its top 0.47 eV over the start. That is only an upper bound, and has no rate, since the band lies well over its true edge at this k-point. That way is lower than any hop that was found at this charge, so in r²SCAN it would probably ionise first.", "hops": [{"hop": "the vacancy moves", "saddles_on_the_way": 1, "film's_change": {"furthest_move": "O by 2.34 Å", "move_over_0.5_Å": "3 O and 1 Ga", "bonds_broken": "3 In–O and 1 Zn–O", "bonds_made": "2 Ga–O and 2 Zn–O"}, "saddle": {"its_unstable_mode_moves_most": "O", "moving_O's_metals": "Ga at 1.85 Å (3 O), Zn at 2.00 Å (5 O), Ga at 2.25 Å (4 O)", "atoms_within_3.5_Å_of_the_moving_O_xyz": "O 0.00 0.00 0.00; Ga -0.59 0.21 -1.74; Zn -0.95 -0.74 1.59; Ga -0.92 1.98 0.54; O -0.68 1.30 2.26; O -1.00 -1.49 -2.34; O 0.81 1.05 -2.70; In 2.26 -1.91 0.57; In -0.37 -2.93 -0.90; O -1.46 -2.63 0.85; Zn -3.11 0.00 -0.57; Zn 2.56 0.98 -1.73; O 3.16 -0.48 -0.64; O 2.12 2.17 1.31; O 1.97 -1.05 2.45; O -3.04 -0.40 1.35", "imaginary_wavenumber_cm⁻¹": 252}, "end": {"trapped_electrons": {"of_the_highest_filled_level": "In with 4 O has 16% (and gains 0.52 e), In with 5 O has 12% (and gains 0.35 e)", "closest_of_those_metals": "In–In at 2.80 Å, against 3.15 in the perfect film"}, "metals_about_the_emptied_site": "In2GaZn"}, "end_over_the_start_eV": {"r²SCAN": -0.48, "HSE06": -0.56, "DD-PBE0": -0.54, "HISS": -0.66, "HSE06, relaxed": -0.62}, "barrier_eV": {"r²SCAN": 1.8, "HSE06": 1.96, "DD-PBE0": 2.04, "HISS": 2.39, "HSE06, relaxed": 1.94}, "barrier's_range_across_methods": {"eV": 0.59, "percent_of_their_mean": 29}, "zero-point_change_eV": -0.06, "rates": {"100 °C": {"prefactor_THz": 960.0, "log10_of_the_rate_per_second": {"DD-PBE0": -12.6, "HISS": -17.3, "HSE06, relaxed": -11.3}, "range_in_decades": 6.0}, "250 °C": {"prefactor_THz": 840.0, "log10_of_the_rate_per_second": {"DD-PBE0": -4.8, "HISS": -8.1, "HSE06, relaxed": -3.8}, "range_in_decades": 4.3}, "400 °C": {"prefactor_THz": 790.0, "log10_of_the_rate_per_second": {"DD-PBE0": -0.4, "HISS": -3.0, "HSE06, relaxed": 0.4}, "range_in_decades": 3.3}}, "notes": ["At the saddle, in r²SCAN and HSE06, the highest filled level lies over the conduction edge or within 0.3 eV of it, so in a larger cell the band may take its electrons.", "At the end, in r²SCAN and HSE06, the highest filled level lies over the conduction edge or within 0.3 eV of it, so in a larger cell the band may take its electrons."]}]}], "note_on_the_runs": "A run of rough relaxations has up to four, with the time of all and the steps of the longest.", "run_times": ["rough r²SCAN relaxations of a search, in our DFT code, 6 runs (160 atoms): 268 to 641 s each on 8 vCPUs (AMD EPYC).", "rough r²SCAN bands, with their saddles and descents, in our DFT code, 37 runs (160 atoms): 128 to 1,463 s each on 8 vCPUs (AMD EPYC, Intel Xeon).", "r²SCAN saddle search and single point, in our DFT code, 5 runs (160 atoms): 180 to 398 s each on 8 vCPUs (AMD EPYC, Intel Xeon).", "single points in HSE06, DD-PBE0, HISS, with the search for lower states, in our DFT code, 2 runs (160 atoms): 36 to 56 s each on one H100.", "HSE06 saddle search and single point, in our DFT code, 2 runs (160 atoms): 35 to 39 s each on one H100.", "r²SCAN relaxation and single point, in our DFT code, 4 runs (160 atoms): 152 to 250 s each on 8 vCPUs (AMD EPYC, Intel Xeon).", "single points in HSE06, DD-PBE0, HISS, with the search for lower states, in our DFT code, 6 runs (160 atoms): 35 to 94 s each on one H200.", "HSE06 relaxation and single point, in our DFT code, 4 runs (160 atoms): 20 to 23 s each on one H200.", "the whole cell's rough r²SCAN force constants, by finite differences, in our DFT code, 4 runs (160 atoms): 139 to 176 s each on one H200.", "the whole cell's rough r²SCAN force constants, by finite differences, in our DFT code, 4 runs (160 atoms): 157 to 196 s each on one H100.", "HSE06 saddle search and single point, in our DFT code, 2 runs (160 atoms): 29 to 32 s each on one H200.", "single points in r²SCAN, HSE06, DD-PBE0, HISS, with the search for lower states, in our DFT code, 3 runs (160 atoms): 39 to 42 s each on one H100."]}